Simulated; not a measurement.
{"material": "P-3m1 Ta₂C(01-11) on Pnma Sn₂S₃(001)", "family": "metals on semiconductors and insulators", "design": {"substrate": "Sn2S3", "film": "Ta2C", "fit": 1}, "method": "One abrupt interface between two stoichiometric slabs in vacuum, at 0 K, with the film strained to the substrate. Indices are on the axes of each space group's standard setting. Each crystal was relaxed beforehand in r²SCAN+rVV10 in VASP. The learned potential PET-MAD ranked its faces and endings, and with D3 chose the arrangement, and but for magnetic metals and some other magnets set the film's thinning and inner displacements and each slab's far face, which DFT holds as they are. r²SCAN+rVV10 in our DFT code (PAW, 480 eV, dipole correction) relaxed up to 6 Å on each side of the interface, and the same atoms of each slab alone, for up to three pairs of endings. The values are those of the pair with the highest work of separation less the cost of its two cuts, which is the potential's less what the bare slabs gain in DFT. Band edges are those of the unstrained bulk crystals in HSE06, plus any spin–orbit shift from r²SCAN in VASP, lined up by the atoms' potentials in each slab's middle, and followed to the interface along any field there.", "check_against_measurements": {"summary": "The barriers were compared with published measurements on 249 pairs, whatever face was measured and with a pair's two barriers related by its measured gap, and were 0.45 eV off for electrons and 0.53 for holes (root mean square), with the largest misses on wide gaps. Their differences between two substrates under one metal beat predicting none, though for electrons only narrowly without the gaps of over 5 eV, but those between two metals on one substrate didn't: they were 0.44 eV off against 0.38, though 70% of those measured at 0.2 eV or more had the right sign. The works were compared with those of 62 pairs, mostly from liquid drops on ceramics or glass and then raised by 28% (the median by which the solid metals' calculated surface energies exceed their liquids' measured surface tensions), and were 0.76 J/m² too high on average, most of all on nitrides, SiC and diamond, and their differences were worse than predicting none (1.04 against 0.54 J/m²). The dipole is unchecked. Where two metals' barriers were calculated to differ by 0.65 eV or more, the measured difference was typically a third of that, so a ranking of metals is the calculation's, and may not hold in real contacts. The 25 electron barriers that were calculated at 0.6 eV or less, with 1.5 eV or more for holes, were 0.5 eV too low on average. About a fifth of the library was added after this comparison: most of its magnets, ordered alloys and semimetals, every crystal of over 24 atoms, and those with Pr, Nd or a noble gas. Eleven electron barriers with those metals, seven of them Cr's, were then 0.77 eV off, or 0.43 without Cr on BN, which was 2.2 eV too low. Three more were stopped unfinished.", "properties": {"electron barrier": {"bar": "missed, with an error in a change of substrate of 0.63 eV, against a bar of 0.40 and 1.31 for predicting no change", "least_change_taken_as_resolved": "0.65 eV"}, "hole barrier": {"bar": "missed, with an error in a change of substrate of 0.80 eV, against a bar of 0.40 and 1.71 for predicting no change", "least_change_taken_as_resolved": "0.8 eV"}}, "failed": {"a barrier's change between two metals on one substrate": "an error of 0.44 eV, against a bar of 0.40 and 0.38 for predicting no change", "work of separation": "an error in a change of 1.04 J/m², against a bar of 0.45 and 0.54 for predicting no change"}}, "known_limit": "Against measurements of liquid metals on crystals with a gap, this method's works of separation did worse than predicting no change. They are those of ideal, clean faces, and can be many times the measured ones, above all on diamond, SiC and nitrides.", "warnings": ["Nothing tests how far the two crystals would react in time, or whether this interface could be grown. Other faces, endings or oxygen contents can give very different values."], "caution": "Some of these results are doubtful; see the notes after them.", "substrate": {"formula": "Sn2S3", "space_group": "Pnma", "lattice_lengths_A": [8.954, 3.755, 14.103], "face": "(001)", "cells_in_the_ending": 1, "outer_planes_before_relaxing": "S, Sn at 0.6 Å, S at 1.5 Å, Sn at 2.3 Å", "on_the_relaxed_bare_face": "each element's outermost atom lies at a depth of 0.0 Å for S and 0.7 Å for Sn", "hse06_gap_eV": 1.22, "r2scan_rvv10_gap_without_spin_orbit_coupling_eV": 0.81, "spin_orbit_coupling_included": true, "bare_ionisation_energy_eV": 5.61, "bare_electron_affinity_eV": 4.38}, "film": {"formula": "Ta2C", "space_group": "P-3m1", "lattice_lengths_A": [3.103, 3.103, 4.935], "face": "(01-11)", "cells_in_the_ending": 1, "outer_planes_before_relaxing": "TaC, Ta at 0.4 Å, TaC at 2.5 Å, Ta at 2.7 Å", "on_the_relaxed_bare_face": "each element's outermost atom lies at a depth of 0.0 Å for C and 0.1 Å for Ta", "note": "The lattice lengths are the unstrained crystal's, and the bare levels the strained film's.", "bare_work_function_eV": 4.56}, "fit": "6 cells of Ta₂C(01-11) on 3 of Sn₂S₃(001), with [2-1-10] along [100], in 100.9 Å² and 210 atoms; the film is strained by +0.2% and −3.8% in the plane and +1.1% along its normal", "values": {"electron_barrier_eV": 0.77, "hole_barrier_eV": 0.46, "work_of_separation_J_per_m2": 1.99, "shortest_distance_across_A": 2.4, "interface_dipole_eV": -0.59}, "standard_errors": {}, "definitions": {"electron_barrier_eV": "The substrate's conduction edge less the Fermi level.", "hole_barrier_eV": "The Fermi level less the substrate's valence edge.", "work_of_separation_J_per_m2": "The energy to part the interface into two relaxed slabs, with the film still strained.", "shortest_distance_across_A": "The shortest distance between an atom of the substrate and one of the film.", "interface_dipole_eV": "How far joining raises the film's levels against the substrate's, from where a common vacuum level puts them."}, "search": ["the learned potential PET-MAD, with D3's dispersion, relaxed 32 placings, and has a work of separation of 2.13 J/m² for this one", "Sn₂S₃ ends, before relaxing and in one cell of its face, in S, Sn at 0.6 Å, S at 1.5 Å, Sn at 2.3 Å", "Ta₂C ends, before relaxing and in one cell of its face, in TaC, Ta at 0.4 Å, TaC at 2.5 Å, Ta at 2.7 Å"], "other_endings": [], "bonding": "shortest distance across 2.40 Å (Ta–S, the film's atom first); contacts within 1.17 times their covalent radii and 0.7 Å of both atoms' shortest: Ta–S 13.9 per nm² at 2.40–2.67 Å, Ta–Sn 1.0 per nm² at 3.03 Å", "structure": {"cell_A": [[0.0, 8.954, 0.0], [-11.266, 0.0, 0.0], [0.0, 0.0, 51.84]], "symbols": "S Sn S Sn S S Sn S Sn S S Sn S Sn S S Sn S Sn S S Sn S Sn S S Sn S Sn S S Sn S Sn S S Sn S Sn S S Sn S Sn S S Sn S Sn S S Sn S Sn S S Sn S Sn S S Sn S Sn S S Sn S Sn S S Sn S Sn S S Sn S Sn S S Sn S Sn S S Sn S Sn S S Sn S Sn S S Sn S Sn S S Sn S Sn S S Sn S Sn S S Sn S Sn S S Sn S Sn S Ta C Ta Ta C Ta Ta C Ta Ta C Ta Ta C Ta Ta C Ta Ta C Ta Ta C Ta Ta C Ta Ta C Ta Ta C Ta Ta C Ta Ta C Ta Ta C Ta Ta C Ta Ta C Ta Ta C Ta Ta C Ta Ta C Ta Ta C Ta Ta C Ta Ta C Ta Ta C Ta Ta C Ta Ta C Ta Ta C Ta Ta C Ta Ta C Ta Ta C Ta Ta C Ta", "substrate_atoms": 120, "positions_from_the_learned_potential_A": [[-4.7, 7.04, 6.52], [-6.57, 8.74, 7.23], [-6.58, 4.22, 7.99], [-4.7, 5.85, 8.72], [-4.7, 1.44, 9.5], [-6.57, 7.45, 9.53], [-6.57, 3.03, 10.25], [-4.69, 4.66, 11.01], [-4.69, 0.17, 11.89], [-6.57, 1.92, 12.51], [-6.57, 6.39, 13.58], [-4.69, 4.65, 14.2], [-4.69, 0.18, 15.07], [-6.57, 7.49, 15.84], [-6.57, 3.02, 16.52], [-4.69, 5.93, 16.63], [-4.69, 1.46, 17.3], [-6.57, 8.78, 18.07], [-6.57, 4.31, 18.95], [-4.69, 2.56, 19.56], [-4.69, 7.04, 20.63], [-6.57, 8.78, 21.25], [-6.57, 4.3, 22.12], [-4.69, 5.94, 22.89], [-4.69, 1.45, 23.57], [-6.57, 7.5, 23.68], [-6.57, 3.01, 24.36], [-4.69, 4.65, 25.13], [-4.69, 0.17, 26.0], [-6.57, 1.92, 26.62], [-6.57, 6.39, 27.68], [-4.69, 4.65, 28.3], [-4.66, 0.4, 29.01], [-6.65, 7.84, 29.84], [-6.71, 3.55, 30.29], [-4.49, 5.91, 30.85], [-4.8, 1.7, 31.33], [-5.63, 0.67, 34.02], [-6.5, 6.2, 33.07], [-5.24, 3.85, 33.81], [-0.94, 7.04, 6.52], [-2.82, 8.74, 7.23], [-2.82, 4.22, 7.99], [-0.94, 5.85, 8.72], [-0.94, 1.44, 9.5], [-2.82, 7.45, 9.53], [-2.82, 3.03, 10.25], [-0.94, 4.66, 11.01], [-0.94, 0.17, 11.89], [-2.82, 1.92, 12.51], [-2.82, 6.39, 13.58], [-0.94, 4.65, 14.2], [-0.94, 0.18, 15.07], [-2.82, 7.49, 15.84], [-2.82, 3.02, 16.52], [-0.94, 5.93, 16.63], [-0.94, 1.46, 17.3], [-2.82, 8.78, 18.07], [-2.82, 4.31, 18.95], [-0.94, 2.56, 19.56], [-0.94, 7.04, 20.63], [-2.82, 8.78, 21.25], [-2.82, 4.3, 22.12], [-0.94, 5.94, 22.89], [-0.94, 1.45, 23.57], [-2.82, 7.5, 23.68], [-2.82, 3.01, 24.36], [-0.94, 4.65, 25.13], [-0.94, 0.17, 26.0], [-2.82, 1.92, 26.62], [-2.82, 6.39, 27.68], [-0.94, 4.65, 28.3], [-1.01, 0.34, 29.03], [-2.93, 7.73, 29.85], [-2.6, 3.02, 30.86], [-1.01, 6.13, 30.66], [-0.84, 1.24, 31.59], [-2.94, 8.69, 32.17], [-2.67, 5.06, 32.41], [-0.01, 2.38, 34.0], [-8.45, 7.04, 6.52], [-10.33, 8.74, 7.23], [-10.33, 4.22, 7.99], [-8.45, 5.85, 8.72], [-8.45, 1.44, 9.5], [-10.33, 7.45, 9.53], [-10.33, 3.03, 10.25], [-8.45, 4.66, 11.01], [-8.45, 0.17, 11.89], [-10.33, 1.92, 12.51], [-10.33, 6.39, 13.58], [-8.45, 4.65, 14.2], [-8.45, 0.18, 15.07], [-10.33, 7.49, 15.84], [-10.33, 3.02, 16.52], [-8.45, 5.93, 16.63], [-8.45, 1.46, 17.3], [-10.33, 8.78, 18.07], [-10.33, 4.31, 18.95], [-8.45, 2.56, 19.56], [-8.45, 7.04, 20.63], [-10.33, 8.78, 21.25], [-10.33, 4.3, 22.12], [-8.45, 5.94, 22.89], [-8.45, 1.45, 23.57], [-10.33, 7.5, 23.68], [-10.33, 3.01, 24.36], [-8.45, 4.65, 25.13], [-8.45, 0.17, 26.0], [-10.33, 1.92, 26.62], [-10.33, 6.39, 27.68], [-8.45, 4.65, 28.3], [-8.55, 0.46, 28.97], [-10.34, 7.85, 29.62], [-10.28, 3.48, 30.63], [-9.01, 6.95, 31.5], [-8.33, 2.01, 31.42], [-11.2, 8.18, 34.01], [-10.45, 5.18, 32.51], [-8.24, 3.94, 33.4], [-1.76, 0.86, 45.28], [-8.87, 0.86, 45.32], [-10.37, 8.33, 45.01], [-8.69, 0.86, 43.0], [-10.23, 8.33, 42.88], [-0.51, 0.87, 42.69], [-9.97, 8.32, 40.68], [-0.26, 0.87, 40.48], [-1.81, 8.34, 40.28], [-0.01, 0.87, 38.26], [-1.57, 8.33, 38.11], [-8.74, 8.35, 37.97], [-1.42, 8.32, 35.95], [-2.86, 6.82, 35.65], [-10.0, 0.87, 35.51], [-7.4, 2.36, 45.28], [-3.24, 2.36, 45.32], [-4.74, 0.86, 45.01], [-3.05, 2.36, 43.0], [-4.6, 0.87, 42.88], [-6.14, 2.36, 42.69], [-4.34, 0.86, 40.68], [-5.89, 2.36, 40.48], [-7.44, 0.88, 40.28], [-5.66, 2.38, 38.25], [-7.2, 0.88, 38.11], [-3.11, 0.87, 37.96], [-7.07, 0.88, 35.96], [-8.5, 8.33, 35.7], [-4.34, 2.33, 35.52], [-1.76, 3.85, 45.28], [-8.87, 3.85, 45.32], [-10.37, 2.36, 45.01], [-8.69, 3.85, 43.0], [-10.23, 2.36, 42.88], [-0.51, 3.85, 42.69], [-9.97, 2.35, 40.68], [-0.26, 3.86, 40.48], [-1.81, 2.37, 40.28], [-0.0, 3.85, 38.26], [-1.57, 2.36, 38.12], [-8.74, 2.39, 37.93], [-1.41, 2.36, 35.97], [-2.87, 0.85, 35.68], [-9.93, 3.9, 35.37], [-7.4, 5.34, 45.28], [-3.24, 5.34, 45.32], [-4.74, 3.85, 45.01], [-3.05, 5.34, 43.0], [-4.6, 3.85, 42.88], [-6.14, 5.34, 42.69], [-4.34, 3.85, 40.68], [-5.89, 5.35, 40.48], [-7.44, 3.87, 40.28], [-5.65, 5.34, 38.26], [-7.19, 3.86, 38.05], [-3.12, 3.85, 37.95], [-7.03, 3.88, 35.71], [-8.53, 2.34, 35.73], [-4.34, 5.36, 35.55], [-1.76, 6.83, 45.28], [-8.87, 6.83, 45.32], [-10.37, 5.34, 45.01], [-8.69, 6.83, 43.0], [-10.23, 5.34, 42.88], [-0.51, 6.84, 42.69], [-9.97, 5.34, 40.68], [-0.26, 6.84, 40.48], [-1.81, 5.36, 40.28], [-0.01, 6.85, 38.28], [-1.56, 5.35, 38.09], [-8.73, 5.34, 37.94], [-1.39, 5.34, 35.98], [-2.86, 3.85, 35.71], [-9.98, 6.85, 35.62], [-7.4, 8.33, 45.28], [-3.24, 8.33, 45.32], [-4.74, 6.83, 45.01], [-3.05, 8.33, 43.0], [-4.6, 6.84, 42.88], [-6.14, 8.33, 42.69], [-4.34, 6.83, 40.68], [-5.89, 8.33, 40.48], [-7.44, 6.85, 40.28], [-5.64, 8.35, 38.28], [-7.19, 6.85, 38.1], [-3.11, 6.84, 37.95], [-7.0, 6.85, 35.99], [-8.49, 5.42, 35.74], [-4.34, 8.3, 35.56]], "relaxed_positions_A": [[-4.7, 7.04, 6.52], [-6.57, 8.74, 7.23], [-6.58, 4.22, 7.99], [-4.7, 5.85, 8.72], [-4.7, 1.44, 9.5], [-6.57, 7.45, 9.53], [-6.57, 3.03, 10.25], [-4.69, 4.66, 11.01], [-4.69, 0.17, 11.89], [-6.57, 1.92, 12.51], [-6.57, 6.39, 13.58], [-4.69, 4.65, 14.2], [-4.69, 0.18, 15.07], [-6.57, 7.49, 15.84], [-6.57, 3.02, 16.52], [-4.69, 5.93, 16.63], [-4.69, 1.46, 17.3], [-6.57, 8.78, 18.07], [-6.57, 4.31, 18.95], [-4.69, 2.56, 19.56], [-4.69, 7.04, 20.63], [-6.57, 8.78, 21.25], [-6.57, 4.3, 22.12], [-4.69, 5.94, 22.89], [-4.69, 1.45, 23.57], [-6.57, 7.5, 23.68], [-6.57, 3.01, 24.36], [-4.69, 4.65, 25.13], [-4.69, 0.17, 26.0], [-6.57, 1.92, 26.62], [-6.57, 6.39, 27.68], [-4.69, 4.65, 28.3], [-4.59, 0.42, 28.97], [-6.61, 7.88, 29.84], [-6.67, 3.45, 30.34], [-4.51, 5.91, 30.8], [-4.84, 1.71, 31.28], [-5.64, 0.69, 34.07], [-6.49, 6.05, 33.12], [-5.19, 3.86, 33.84], [-0.94, 7.04, 6.52], [-2.82, 8.74, 7.23], [-2.82, 4.22, 7.99], [-0.94, 5.85, 8.72], [-0.94, 1.44, 9.5], [-2.82, 7.45, 9.53], [-2.82, 3.03, 10.25], [-0.94, 4.66, 11.01], [-0.94, 0.17, 11.89], [-2.82, 1.92, 12.51], [-2.82, 6.39, 13.58], [-0.94, 4.65, 14.2], [-0.94, 0.18, 15.07], [-2.82, 7.49, 15.84], [-2.82, 3.02, 16.52], [-0.94, 5.93, 16.63], [-0.94, 1.46, 17.3], [-2.82, 8.78, 18.07], [-2.82, 4.31, 18.95], [-0.94, 2.56, 19.56], [-0.94, 7.04, 20.63], [-2.82, 8.78, 21.25], [-2.82, 4.3, 22.12], [-0.94, 5.94, 22.89], [-0.94, 1.45, 23.57], [-2.82, 7.5, 23.68], [-2.82, 3.01, 24.36], [-0.94, 4.65, 25.13], [-0.94, 0.17, 26.0], [-2.82, 1.92, 26.62], [-2.82, 6.39, 27.68], [-0.94, 4.65, 28.3], [-1.0, 0.32, 29.05], [-2.92, 7.72, 29.85], [-2.63, 3.03, 30.89], [-0.97, 6.12, 30.65], [-0.87, 1.24, 31.56], [-2.9, 8.64, 32.19], [-2.66, 5.13, 32.39], [-0.03, 2.39, 34.03], [-8.45, 7.04, 6.52], [-10.33, 8.74, 7.23], [-10.33, 4.22, 7.99], [-8.45, 5.85, 8.72], [-8.45, 1.44, 9.5], [-10.33, 7.45, 9.53], [-10.33, 3.03, 10.25], [-8.45, 4.66, 11.01], [-8.45, 0.17, 11.89], [-10.33, 1.92, 12.51], [-10.33, 6.39, 13.58], [-8.45, 4.65, 14.2], [-8.45, 0.18, 15.07], [-10.33, 7.49, 15.84], [-10.33, 3.02, 16.52], [-8.45, 5.93, 16.63], [-8.45, 1.46, 17.3], [-10.33, 8.78, 18.07], [-10.33, 4.31, 18.95], [-8.45, 2.56, 19.56], [-8.45, 7.04, 20.63], [-10.33, 8.78, 21.25], [-10.33, 4.3, 22.12], [-8.45, 5.94, 22.89], [-8.45, 1.45, 23.57], [-10.33, 7.5, 23.68], [-10.33, 3.01, 24.36], [-8.45, 4.65, 25.13], [-8.45, 0.17, 26.0], [-10.33, 1.92, 26.62], [-10.33, 6.39, 27.68], [-8.45, 4.65, 28.3], [-8.56, 0.49, 28.97], [-10.32, 7.84, 29.62], [-10.26, 3.47, 30.69], [-8.91, 6.96, 31.44], [-8.35, 1.92, 31.45], [-11.18, 8.22, 34.02], [-10.36, 5.2, 32.53], [-8.23, 3.89, 33.43], [-1.76, 0.86, 45.32], [-8.87, 0.86, 45.36], [-10.37, 8.32, 45.05], [-8.68, 0.86, 43.03], [-10.22, 8.32, 42.91], [-0.5, 0.86, 42.72], [-9.97, 8.31, 40.72], [-0.25, 0.86, 40.52], [-1.8, 8.33, 40.32], [-0.02, 0.86, 38.31], [-1.57, 8.33, 38.14], [-8.76, 8.34, 37.99], [-1.41, 8.3, 35.98], [-2.86, 6.82, 35.69], [-10.01, 0.86, 35.55], [-7.39, 2.35, 45.32], [-3.23, 2.35, 45.36], [-4.73, 0.86, 45.05], [-3.05, 2.35, 43.03], [-4.59, 0.86, 42.91], [-6.14, 2.35, 42.72], [-4.34, 0.85, 40.72], [-5.89, 2.36, 40.52], [-7.44, 0.87, 40.32], [-5.67, 2.37, 38.29], [-7.22, 0.87, 38.14], [-3.12, 0.86, 37.98], [-7.06, 0.87, 36.0], [-8.49, 8.32, 35.74], [-4.35, 2.33, 35.58], [-1.76, 3.84, 45.32], [-8.87, 3.84, 45.36], [-10.37, 2.35, 45.05], [-8.68, 3.84, 43.03], [-10.22, 2.35, 42.91], [-0.5, 3.84, 42.72], [-9.97, 2.34, 40.72], [-0.25, 3.85, 40.52], [-1.8, 2.36, 40.32], [-0.01, 3.85, 38.32], [-1.57, 2.36, 38.15], [-8.76, 2.38, 37.95], [-1.41, 2.36, 36.01], [-2.86, 0.85, 35.73], [-9.97, 3.89, 35.43], [-7.39, 5.33, 45.32], [-3.23, 5.33, 45.36], [-4.73, 3.84, 45.05], [-3.05, 5.33, 43.03], [-4.59, 3.84, 42.91], [-6.14, 5.34, 42.72], [-4.34, 3.84, 40.72], [-5.89, 5.34, 40.52], [-7.44, 3.86, 40.32], [-5.67, 5.33, 38.3], [-7.2, 3.85, 38.08], [-3.13, 3.85, 37.99], [-7.06, 3.88, 35.75], [-8.52, 2.33, 35.78], [-4.36, 5.36, 35.62], [-1.76, 6.82, 45.32], [-8.87, 6.83, 45.36], [-10.37, 5.33, 45.05], [-8.68, 6.83, 43.03], [-10.22, 5.34, 42.91], [-0.5, 6.83, 42.72], [-9.97, 5.33, 40.72], [-0.25, 6.83, 40.52], [-1.8, 5.35, 40.32], [-0.02, 6.84, 38.33], [-1.58, 5.34, 38.15], [-8.74, 5.34, 37.96], [-1.39, 5.33, 36.04], [-2.85, 3.85, 35.76], [-10.02, 6.82, 35.63], [-7.39, 8.32, 45.32], [-3.23, 8.32, 45.36], [-4.73, 6.83, 45.05], [-3.05, 8.32, 43.03], [-4.59, 6.83, 42.91], [-6.14, 8.32, 42.72], [-4.34, 6.82, 40.72], [-5.89, 8.32, 40.52], [-7.44, 6.84, 40.32], [-5.65, 8.33, 38.32], [-7.21, 6.84, 38.14], [-3.12, 6.84, 37.99], [-7.02, 6.84, 36.01], [-8.52, 5.4, 35.78], [-4.35, 8.3, 35.59]], "largest_force_eV_per_A": 0.055}, "notes_on_the_results": {"warnings": ["The joined cell has rearranged, moving an atom of S in Sn₂S₃ by 2.3 Å, and another search could end elsewhere.", "The crystals have begun to react or mix, and the values include that. These atoms have lost at least half of their shortest bonds to their own crystal, and are bonded to the other: 3 S of Sn₂S₃ (from Sn to Ta)."]}, "run_times": ["structure search with the learned potential PET-MAD and D3 (210 atoms): 528 s on 16 vCPUs (AMD EPYC).", "r²SCAN+rVV10 potentials and edges of a bulk crystal in our DFT code (20 atoms): 20 s on 16 vCPUs (AMD EPYC).", "HSE06 band edges of a bulk crystal in our DFT code (20 atoms): 7 s on 60 vCPUs (AMD EPYC).", "r²SCAN+rVV10 relaxation of a slab in our DFT code, 3 runs (90 to 210 atoms): 88 to 852 s each on 16 vCPUs (Intel Xeon).", "r²SCAN+rVV10 single point of a slab in our DFT code (210 atoms): 604 s on 60 vCPUs (Intel Xeon).", "r²SCAN+rVV10 single point of a slab in our DFT code, 2 runs (90 to 120 atoms): 82 to 142 s each on 16 vCPUs (Intel Xeon)."]}